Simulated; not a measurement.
{"formula": "RaHg2F8", "space_group": "I422", "property": "lattice thermal conductivity", "of": {"temperature_K": 300}, "method": {"name": "harmonic phonons by finite displacements in r²SCAN", "program": "Our DFT code for the forces and phonopy 4.13 for the interpolation, with our own scripts for the force constants and sums", "known_error": "In our tests of r²SCAN, 11 of 136 crystals with a measured structure had an imaginary mode, and in 7 crystals whose lowest mode was at 20i to 73i cm⁻¹, VASP's lay within 9 cm⁻¹ of it."}, "notes": ["Wavevectors q are in the reciprocal axes of the conventional cell.", "The vibrations are calculated without spin–orbit coupling, which can shift them with such heavy atoms.", "The remaining notes are on the crystal's structure and ground state.", "Nearly all the compounds of Ra from which the hull is built are copies of like elements' compounds, so a missing competing phase is likelier than usual.", "With spin–orbit coupling a gap in r²SCAN is usually too narrow, so it needn't be nearer the real one than the gap without.", "r²SCAN can choose the wrong magnetic order, or give one to a crystal that really has none."], "caution": "Some of these results are doubtful; see the notes after them.", "structure": {"cell": {"a": 5.682, "c": 12.913}, "sites": [["Ra", "2a", 0, 0, 0], ["Hg", "4d", 0, 0.5, 0.25], ["F", "16k", 0.1856, 0.3069, 0.8566]], "relaxed_in": "r²SCAN", "starting_structure": "a guess, made by putting other elements into another crystal's structure, with its cell estimated from like compounds, by learned potentials and a fit to DFT's volumes"}, "values": {"conductivity_W_per_m_K": null}, "ground_state": {"method": "r²SCAN", "program": "our DFT code", "energy_above_hull_meV_per_atom": 22, "magnetic_order": "antiferromagnetic"}, "notes_on_the_results": {"notes": ["No conductivity was calculated, since the Boltzmann equation needs every phonon to be real.", "There are imaginary modes at 2 of the 4 wavevectors that were calculated. The lowest calculated mode is 20i cm⁻¹ at the zone-boundary point q = (0, 0, 1). It has 67% of its kinetic energy on F and 25% on Hg. F moves furthest. So the crystal would probably distort at 0 K, unless zero-point motion prevents it. Heat can make such a structure stable, which harmonic phonons can't show.", "The remaining notes are on the crystal's structure and ground state.", "At its size, the gap in r²SCAN is typically 20 to 40% too narrow, by our tests, and can be under half the real one."]}, "run_times": {"this_property": ["Our DFT code, r²SCAN single point (22 atoms, 64 k-points, spin-polarised): 1.8 min on 4 vCPUs (Intel Xeon).", "Our DFT code, r²SCAN single point, 41 runs (spin-polarised): from 65 s (22 atoms, 64 k-points) to 4.8 min (44 atoms, 32 k-points) on 16 vCPUs (Intel Xeon), summing to 1.9 h.", "Our DFT code, PBEsol single point, 3 runs (22 atoms, spin-polarised): from 33 s (32 k-points) to 64 s (128 k-points) on 4 vCPUs (Intel Xeon), summing to 2.6 min.", "Our DFT code, PBEsol relaxation (22 atoms, 75 k-points, spin-polarised, 7 steps): 77 s on 16 vCPUs (Intel Xeon).", "Our DFT code, PBEsol single point with band energies, 2 runs (22 atoms, 100 k-points, spin-polarised): 57 s (bands at 31 k-points) and 80 s (bands at 59 k-points) on 16 vCPUs (Intel Xeon).", "Our DFT code, PBEsol DFPT permittivity and Born charges with their ground state (22 atoms, 100 k-points, 400-point k-mesh for the field's response in a reduced basis, spin-polarised): 7.1 min on 32 vCPUs (Intel Xeon).", "phonopy, phonon spectrum and thermal properties from given force constants (11 atoms): 3 s on 4 vCPUs (AMD EPYC).", "phonopy, phonon density of states from given force constants (11 atoms): 3 s on 4 vCPUs (AMD EPYC).", "Together these used 36 vCPU-hours."]}}